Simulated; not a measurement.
{"property": "local vibrational modes of a defect", "host": "crystalline InGaZnO₄, with Ga and Zn ordered in rows", "formula": "InGaZnO4", "defect": "Mg on a site of Zn paired with Si on a site of Ga", "symbol": "Mg_Zn–Si_Ga", "charge": "+1", "space_group_of_the_host": "P2/m", "series": ["Local modes of Si on a site of Ga paired with another defect, in crystalline InGaZnO₄, with Ga and Zn ordered in rows", "Local modes of Mg_Zn–Si_Ga in crystalline InGaZnO₄, with Ga and Zn ordered in rows, by charge", "Local modes of Mg_Zn–Si_Ga(+1) across hosts"], "method": "Every value is calculated by DFT, and not measured, in the plane-wave PAW program VASP 6.6.1, and is in the meta-GGA r²SCAN unless it's under another method's name. The cell has 84 sites, on the lattice of r²SCAN in our DFT code, with one mean-value k-point, a cutoff of 500 eV and the PAW files Ga_d_GW, In_d, Mg, O_GW_new, Si and Zn_GW. Its charge has a uniform background, and its forces no correction for that. Each run began with a rough one in PBEsol, from neutral atoms, whose mismatch in charge can set off a BRMIX warning there. The form and spin that it starts from were the lowest at this charge in HSE06, in a search of many sites, shapes and spins in our DFT code, on an earlier build, in which this charge is stable for some Fermi levels. That leaves out states whose carrier spreads into the host's bands. Such a search misses a lower form in about 4% of cases. r²SCAN relaxed that start, and moved the light atom (Si#1) by ±0.02 Å along three axes. The other force constants began as the perfect supercell's in r²SCAN, with guessed springs for new bonds. Those that a local mode needs were then calculated, by further moves along it, until at least 95% of it lay along calculated moves. That analysis is by our own code. To compare methods, the screened hybrid HSE06 and the GGAs PBEsol and RPBE were each set to relax the defect in that cell, and to move it there along the highest of those modes, up to three (only the highest of a degenerate set), allowing for a small change in their shape. All keep that one lattice. Each method's own would change its values. There is no dispersion term, spin–orbit coupling, temperature or zero-point expansion of the lattice.", "lab_check": "For modes of heavier atoms, r²SCAN passed a check against 45 measured lines in semiconductors, with none in an oxide. It found no mode for one. Its harmonic values of the rest were 2.0% off on average and 9% at worst, and its changes between defects in one host were 8% off, with the right sign in 269 of the 270 that were over 3%. HSE06 was about 2% off, and PBEsol and RPBE 3 to 4% too low. Over both H and heavier atoms, 45 isotope shifts were 4.6% off. Most of the measured lines were read in abstracts, reviews and tables, and no mode in a gap of the host's bands was among them.", "known_error": "In 95 defects in oxides, nitrides and other crystals with wide gaps, a cell of about twice this size changed local modes by 0.5% on average and 2.6% at most, but for one that relaxed otherwise. A 2×2×2 k-mesh changed those of about 120 defects by 0.2% on average and 3% at most. Harder PAW files at 950 eV changed 115 defects' modes by 0.5% on average and 7% at most. Moving every atom changed three defects' by at most 0.2%. A mode near a band's edge can count as local in one cell and not in another, and one can be missed if it's weakly localised, above all in a gap, or if it lies mostly on a displaced neighbour. Under 1,000 cm⁻¹ HSE06's values, which come from its forces, are now and then rough. ", "definitions": "A local mode here lies outside the perfect crystal's phonon bands (over 1% above their top, or in a gap and 2.5% clear of them), and has at least 30% of its kinetic energy on the light atoms and their neighbours. The defect's other atoms may have modes of their own, which are given apart, and only where they were calculated and lie over 2% above the bands. The point group is that of the atoms within about 3 Å of the defect, to 0.05 Å. Modes that it makes degenerate are given as one, at their mean, since the cell's shape and its k-points can split them, and can lower the point group too. Wavenumbers are harmonic unless they're called anharmonic, and are for each element's commonest isotope. Whether a mode shows in infrared absorption or Raman scattering isn't calculated. A light atom's force constants and own wavenumbers are with every other atom held, along its three principal axes, and aren't lines of a spectrum. Its quartiles are those of the wavenumbers among which its kinetic energy along that axis is shared once all atoms move. Inside the host's bands these are rough, since they rest mostly on the perfect crystal's force constants, and are no sharp lines. A small v is a vacancy.", "notes": ["PBEsol has no value for a mode that may mix strongly with others in that method, or that it found unstable.", "RPBE has no value for a mode that may mix strongly with others in that method, or that it found unstable."], "structure_in_r²SCAN": {"shape": "One Mg lies on a 5-fold site of Zn, with 5 O at 1.96 to 2.20 Å. One Si lies on a 5-fold site of Ga, with 4 O at 1.63 to 1.68 Å. Those two atoms are 3.25 Å apart.", "point_group": "C1", "atoms_Å": {"Si#1": "0.000 0.000 0.000", "O#2": "-1.371 -0.807 0.370", "O#3": "-0.034 1.618 0.382", "O#4": "1.391 -0.820 0.401", "O#5": "0.036 0.002 -1.679", "Mg#6": "-1.644 -2.797 0.232"}, "largest_force_left_eV/Å": 0.005}, "electrons_in_r²SCAN": {"net_spin_μB": 0, "least_gap_within_one_spin_at_the_k_point_eV": 2.91, "energies_of_other_net_spins_above_it_unrelaxed_eV": {"2 μB": 2.91}}, "top_of_the_host's_phonon_bands_in_r²SCAN": "697 cm⁻¹, from the force constants of a perfect cell of 168 sites. Those lack the long-range field of the longest longitudinal optical waves, which may lie higher, or in a gap. Without that field a gap among the optical bands can also close, and a mode in it then isn't listed.", "local_modes": [{"r²SCAN_wavenumber_cm⁻¹": 911, "degeneracy": 1, "lies": "31% above the host's phonon bands", "motion": "It mainly stretches O#2–Si#1.", "shares_of_its_kinetic_energy": {"O#2": 0.53, "Si#1": 0.41}, "moves_for_a_longest_of_1": {"Si#1": "0.56 0.35 -0.09", "O#2": "-0.83 -0.53 0.20", "O#3": "-0.03 -0.18 -0.04", "O#4": "-0.16 0.05 -0.04"}, "changes_of_bonds_with_those_moves": {"Si#1–O#2": 1.66, "Si#1–O#3": -0.49, "Si#1–O#4": -0.45}, "isotopes_in_r²SCAN": [{"change": "³⁰Si in place of ²⁸Si at Si#1", "wavenumber_cm⁻¹": 899, "shift_cm⁻¹": -12.3}, {"change": "¹⁸O in place of ¹⁶O at O#2", "wavenumber_cm⁻¹": 886, "shift_cm⁻¹": -25.3}], "by_method_cm⁻¹": {"r²SCAN": 911, "HSE06": 920, "PBEsol": 879, "RPBE": 896}, "methods'_range_as_%_of_their_mean": 4.5}, {"r²SCAN_wavenumber_cm⁻¹": 850, "degeneracy": 1, "lies": "22% above the host's phonon bands", "shares_of_its_kinetic_energy": {"Si#1": 0.44, "O#3": 0.26, "O#4": 0.24}, "moves_for_a_longest_of_1": {"Si#1": "0.50 -0.84 0.00", "O#2": "-0.07 0.04 0.01", "O#3": "-0.10 0.97 0.21", "O#4": "-0.78 0.53 -0.21"}, "changes_of_bonds_with_those_moves": {"Si#1–O#3": 1.83, "Si#1–O#4": -1.8}, "isotopes_in_r²SCAN": [{"change": "³⁰Si in place of ²⁸Si at Si#1", "wavenumber_cm⁻¹": 838, "shift_cm⁻¹": -12.4}], "by_method_cm⁻¹": {"r²SCAN": 850, "HSE06": 854, "PBEsol": 819, "RPBE": 836}, "methods'_range_as_%_of_their_mean": 4.2}, {"r²SCAN_wavenumber_cm⁻¹": 809, "degeneracy": 1, "lies": "16% above the host's phonon bands", "motion": "It's mostly a motion of other atoms, with under a tenth of its kinetic energy on Si#1.", "shares_of_its_kinetic_energy": {"O#5": 0.61, "O#4": 0.11, "O#3": 0.1, "Si#1": 0.09, "O#2": 0.05}, "moves_for_a_longest_of_1": {"Si#1": "-0.08 -0.03 0.28", "O#2": "-0.24 -0.15 0.09", "O#3": "-0.03 0.40 0.11", "O#4": "0.35 -0.22 0.11", "O#5": "0.03 0.03 -1.00", "Mg#6": "0.02 0.05 0.01"}, "changes_of_bonds_with_those_moves": {"Si#1–O#2": 0.14, "Si#1–O#3": 0.38, "Si#1–O#4": 0.41, "Si#1–O#5": 1.28}, "isotopes_in_r²SCAN": [{"change": "³⁰Si in place of ²⁸Si at Si#1", "wavenumber_cm⁻¹": 807, "shift_cm⁻¹": -2.2}, {"change": "¹⁸O in place of ¹⁶O at O#5", "no_value": "It then mixes with other modes, or no longer counts as local."}], "by_method_cm⁻¹": {"r²SCAN": 809, "HSE06": 816}, "methods'_range_as_%_of_their_mean": 0.8}, {"r²SCAN_wavenumber_cm⁻¹": 782, "degeneracy": 1, "lies": "12% above the host's phonon bands", "shares_of_its_kinetic_energy": {"O#4": 0.26, "O#3": 0.25, "Si#1": 0.24, "O#5": 0.1, "O#2": 0.08}, "moves_for_a_longest_of_1": {"Si#1": "0.21 0.11 0.68", "O#2": "0.45 0.29 -0.11", "O#3": "0.04 -0.95 -0.23", "O#4": "-0.83 0.50 -0.24", "O#5": "0.01 0.01 -0.63", "Mg#6": "-0.01 -0.07 0.02"}, "changes_of_bonds_with_those_moves": {"Si#1–O#2": -0.47, "Si#1–O#3": -1.24, "Si#1–O#4": -1.29, "Si#1–O#5": 1.31}, "isotopes_in_r²SCAN": [{"change": "³⁰Si in place of ²⁸Si at Si#1", "wavenumber_cm⁻¹": 775, "shift_cm⁻¹": -6.5}]}], "light_atoms_in_r²SCAN": [{"atom": "Si#1", "neighbours_Å": {"O#2": 1.633, "O#3": 1.662, "O#4": 1.664, "O#5": 1.68}, "principal_axes": [{"axis": "-0.84 -0.54 0.08", "force_constant_eV/Å²": 45.1, "own_wavenumber_cm⁻¹": 662, "quartiles_cm⁻¹": [290, 550, 910]}, {"axis": "-0.54 0.84 0.00", "force_constant_eV/Å²": 41.5, "own_wavenumber_cm⁻¹": 635, "quartiles_cm⁻¹": [340, 560, 850]}, {"axis": "0.07 0.05 1.00", "force_constant_eV/Å²": 28.6, "own_wavenumber_cm⁻¹": 528, "quartiles_cm⁻¹": [230, 440, 780]}]}], "bonds_by_method_Å": {"mean from Si#1 to O#2, O#3, O#4 and O#5": {"r²SCAN": 1.66, "HSE06": 1.659, "PBEsol": 1.681, "RPBE": 1.677}}, "host_crystal": {"primitive_cell_Å": ["6.6346 0.0248 0.0275", "-1.6479 2.8543 0.0000", "1.6985 0.9806 8.6074"], "supercell_matrices": {"84 sites": [[1, 2, -1], [0, -2, -1], [-1, 2, 0]]}}, "run_times": ["r²SCAN relaxation, force constants and local modes, in VASP, in the small cell (84 atoms): 6,800 s on 16 vCPUs (Intel Xeon).", "HSE06 relaxation and displacements, in VASP, in the small cell (84 atoms): 5,262 s on 32 vCPUs (AMD EPYC).", "PBEsol relaxation and displacements, in VASP, in the small cell (84 atoms): 902 s on 16 vCPUs (AMD EPYC).", "RPBE relaxation and displacements, in VASP, in the small cell (84 atoms): 1,200 s on 16 vCPUs (AMD EPYC).", "r²SCAN single point at another spin, in VASP, in the small cell (84 atoms): 422 s on 16 vCPUs (AMD EPYC)."]}